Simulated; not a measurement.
{"formula": "Ba6Gd2W3O18", "space_group": "R-3m", "property": "magnetic ordering temperature, exchange couplings and magnons", "method": {"name": "r²SCAN fit to collinear orders' energies, with a classical Monte Carlo", "program": "The DFT code and UppASD 6.0.2", "known_error": "Our tests had too few crystals with such spins to give its error."}, "notes": ["These values belong to the calculated collinear order, which may well not be the real one, and another order would have others.", "The couplings are from the energies of collinear orders, with the relaxed crystal held. 11 runs were made, in cells of up to 58 atoms. The k-meshes have 12 to 25 points.", "The model leaves out anisotropy, which can hold a collinear order against a small gain.", "The Curie–Weiss temperature is much rougher than an ordering temperature, and can have the wrong sign where couplings compete.", "A coupling's neighbours are the number of such pairs that an atom of its first site has, on average.", "With the same couplings, quantum spins S would have mean-field and Curie–Weiss temperatures (S + 1)/S times as large as these classical ones.", "The model leaves out the spins' dipolar energy, which matters where they order at a few kelvin.", "The values leave out spin–orbit coupling.", "The remaining notes are on the crystal's structure and ground state.", "In a wide-gap oxide of Ti, V, Nb, Ta, Mo or W, the gap in r²SCAN is typically 0 to 15% below the measured edge of absorption, by our tests.", "r²SCAN can choose the wrong magnetic order, or give one to a crystal that really has none."], "caution": "Some of these results are doubtful; see the notes after them.", "structure": {"cell": {"a": 5.922, "c": 43.114}, "sites": [["Ba", "6c", 0, 0, 0.0889], ["Ba", "6c", 0, 0, 0.1869], ["Ba", "6c", 0, 0, 0.364], ["Gd", "6c", 0, 0, 0.2749], ["W", "3a", 0, 0, 0], ["W", "6c", 0, 0, 0.4496], ["O", "18h", 0.1516, 0.8484, 0.4192], ["O", "18h", 0.1537, 0.8463, 0.9745], ["O", "18h", 0.1578, 0.8422, 0.5299]], "relaxed_in": "r²SCAN", "starting_structure": "a guess, made by putting other elements into another crystal's structure, and relaxing or resizing it with learned potentials"}, "values": {"curie_temperature_K": null, "mean_field_temperature_K": null, "curie_weiss_temperature_K": 0.42, "model_keeps_the_order": false, "magnon_bandwidth_meV": null, "mean_spins_with_what_they_induce_μB": {"Gd": 7.0}, "chief_couplings": [{"pair": "Gd–Gd", "distance_Å": 5.92, "neighbours": 6, "J_meV": 0.02}, {"pair": "Gd–Gd", "distance_Å": 8.49, "neighbours": 3, "J_meV": -0.01}]}, "ground_state": {"method": "r²SCAN", "program": "dft", "energy_above_hull_meV_per_atom": 0, "magnetic_order": "ferromagnetic", "kind_of_order_is_decided_in_this_method": false}, "notes_on_the_results": {"notes": ["They are fitted to E = −Σ J e·e over pairs of unit vectors, so a positive J favours parallel spins. There are 4 couplings, out to 9.9 Å, which take in those of longer bonds. Of the couplings, 2 are too small to tell from none, and taken as none. The fit misses the energies by 0.00 meV per spin, where those energies span 0.12 meV per spin.", "All of one atom's couplings add up to: Gd +0.11 meV.", "Cooled in UppASD, the model ends in a spiral or canted state, 0.03 meV per spin below this order. That gain is 33.2% of the cooled state's energy. In that state the Gd–Gd pairs at 8.49 Å that are parallel in this order have a mean cosine of −1.00.", "In a classical Monte Carlo (UppASD) the cooled state orders at 0.41 K, against 0.63 K in mean field. Since that state isn't the collinear order that was calculated, neither of its temperatures is given as a value. In one direction its order has next to no stiffness, since its layers or chains are hardly coupled or since couplings cancel, and a lone layer or chain of such spins never quite orders. So the Monte Carlo's figure is only an estimate: the temperature at which the order spreads across the finite sample that was simulated, or across one of its layers. Whether and where the real crystal orders would depend on its anisotropy and on quantum fluctuations, which are left out.", "The remaining notes are on the crystal's structure and ground state.", "The magnetic order is undecided, since the lowest states are too close to rank with confidence.", "The gap depends on the order: in r²SCAN and on the same k-points, another state, with opposed spins and no net moment, has a gap that is 0.08 eV wider."]}, "run_times": {"this_property": ["r²SCAN single point, 2 runs (29 atoms, 25 k-points, spin-polarised): 51 to 74 s each on 4 vCPUs (Intel Xeon).", "r²SCAN single point, 9 runs (58 atoms, spin-polarised): from 16 s (12 k-points) to 35 s (15 k-points) on 16 vCPUs, summing to 3.7 min.", "UppASD, classical Heisenberg Monte Carlo temperature scan with the model's ground state (2 spins and 9 couplings per cell, supercells of some thousands of spins): 76 s on 16 vCPUs (AMD EPYC).", "Together these used 88 vCPU-minutes."]}}